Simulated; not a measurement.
{"formula": "Tl2W2O7", "space_group": "P2_1/c", "property": "Bader charges", "method": {"name": "r²SCAN, with Bader's analysis of the density", "program": "our DFT code", "known_error": "In our tests on over 100 crystals, our DFT code's and VASP's mean charges of an element differed by 0.01 e in the median, and by about 0.3 e at most, in perchlorates, where our DFT code's match a calculation with all the electrons."}, "notes": ["Sites are numbered by element in the order of the structure's list, and are given only where an element's atoms differ by 0.05 e or more.", "A Bader charge is not an oxidation state: in a salt it's usually smaller, and in an alloy it also counts how the atoms share the space.", "Our own script averages the atoms' charges, and gives any maximum of the density on a bond between two like atoms of a non-metal or metalloid to those atoms.", "The values leave out spin–orbit coupling.", "The remaining notes are on the crystal's structure and ground state.", "The gap in r²SCAN is typically 20 to 30% too narrow, by our tests."], "structure": {"cell": {"a": 3.931, "b": 14.335, "c": 6.01, "beta": 90.26}, "sites": [["Tl", "4e", 0.472, 0.1744, 0.1972], ["W", "4e", 0.0566, 0.5629, 0.7807], ["O", "2a", 0, 0, 0], ["O", "4e", 0.003, 0.578, 0.0886], ["O", "4e", 0.005, 0.679, 0.6907], ["O", "4e", 0.4893, 0.0536, 0.7223]], "relaxed_in": "r²SCAN", "starting_structure": "a guess, made by putting other elements into another crystal's structure, and relaxing or resizing it with learned potentials"}, "values": {"mean_charges_e": {"Tl": 0.84, "W": 3.09, "O": -1.12}, "charges_of_unlike_sites_e": {"O1": -1.18, "O2": -1.18, "O3": -1.05, "O4": -1.12}, "mean_basin_volumes_Å3": {"Tl": 27.2, "W": 9.0, "O": 13.8}}, "ground_state": {"method": "r²SCAN", "program": "our DFT code", "energy_above_hull_meV_per_atom": 0, "magnetic_order": "none"}, "run_times": {"this_property": ["Our DFT code, r²SCAN single point with Bader charges (22 atoms, 112 k-points): 15 s on 16 vCPUs (Intel Xeon)."]}}